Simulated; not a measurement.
{"property": "ideal tensile strength", "host": "CuBe", "host_structure": "B2", "load": "tension along [1 0 0]", "series": ["Ideal strengths of B2 CuBe", "The ideal strength of B2 crystals in tension along [1 0 0]"], "definition": "The crystal is stretched along [1 0 0], which is z, with its atoms and the other five stresses relaxed. The x axis is along [0 1 0]. The ideal strength is the first peak of the true stress against the engineering strain, along a path that keeps the cell's periodicity and the symmetry that the load leaves. It is an upper bound for a crystal with no defects, and real ones usually fail far below it.", "method": "r²SCAN, PBEsol and RPBE each relaxed the crystal and followed its own path, in VASP 6.6.1 (a patched build), in a cell of 2 atoms with 8,192 k-points and Methfessel–Paxton smearing of 0.2 eV. All values are from plane waves to 600 eV and the PAW datasets Cu_GW and Be. Stresses were corrected for the basis's Pulay stress. An optimiser of ours relaxed whatever the load's symmetry leaves free, until what was left should change the stress by about 1% or 0.02 GPa, though a point, even the peak, can be some 6% high where the crystal is about to give way. A fall of under 2% or 0.12 GPa isn't counted as a peak. The peak is the highest calculated point, so its strain can be off by half a step, and its stress can be about 2% low. The runs had no spin. r²SCAN's path was tested near its highest stress, and further back if it was unstable there. The test took the phonons by finite displacements (Phonopy), at the 16 wavevectors of a supercell of 32 atoms with 216 k-points, and long waves in every direction from the elastic constants under that stress. It misses instabilities at other wavevectors, and may miss any that has healed by that strain. Wavevectors are in the conventional cell's reciprocal vectors. There is no spin–orbit coupling, zero-point motion or temperature.", "known_errors": "On the cases calculated so far, the main method missed its check against published measurements, most of them taken from abstracts or at second hand: the limit in tension should be at least the strength of the best whiskers, nanowires and sheets, and was 2.4 times that at the median of 31 axes. But it was over 10% below in 5, mostly fcc metals along [1 1 0], whose measurements are themselves doubtful. Over all, the order was right in 84% of the pairs whose measurements differ by over 30%. In a sample of cases, a finer k-mesh with less smearing moved most peaks by under 1%, but several metals' by up to 7%. Where a curve pauses, the mesh can also decide whether that pause counts as the first peak, and so change the value severalfold. Single points in a second code, our DFT code, on the same structures gave most peak stresses within 2%, and all over 1 GPa within 6%. A metal's first slope is less certain than its peak. ", "doubts": ["Some of these results are doubtful; see the notes after them."], "peak_stress_GPa": {"r2SCAN": null, "PBEsol": null, "RPBE": null}, "agreement": "Fewer than two methods gave a value.", "strain_at_the_peak_percent": {"r2SCAN": null, "PBEsol": null, "RPBE": null}, "how_the_path_ends": {"r2SCAN": "The stress hadn't clearly fallen at a strain of 70.0%, where the path was ended. Its highest was 36.2 GPa.", "PBEsol": "The stress hadn't clearly fallen at a strain of 70.0%, where the path was ended. Its highest was 36.1 GPa.", "RPBE": "The stress hadn't clearly fallen at a strain of 70.0%, where the path was ended. Its highest was 30.6 GPa."}, "earlier_instability": "In r²SCAN the path becomes unstable at about 10.3% strain and 5.01 GPa, which is 14% of its highest stress, by a soft phonon at q = (0.5, 0, 0.5). Beyond that the crystal would leave this path. It may fail there, or turn into a less symmetric form that carries more, which wasn't followed. If held to the path, it is stable again at a strain of 22.5%.", "unstrained_crystal": {"space_group": "Pm-3m (221)", "conventional_cell_to_which_the_indices_refer": {"r2SCAN": {"a_ang": 2.672}, "PBEsol": {"a_ang": 2.665}, "RPBE": {"a_ang": 2.72}}, "modulus_under_this_load_from_the_elastic_constants_r2SCAN_GPa": 112, "the_same_from_a_parabola_through_the_path's_first_three_points_r2SCAN_GPa": 101, "structure_r2SCAN": {"cell_ang": [[0.0, 0.0, 2.672], [2.672, 0.0, 0.0], [0.0, 2.672, 0.0]], "atoms_ang": ["Cu 0.000 0.000 0.000", "Be 1.336 1.336 1.336"]}}, "path_r2SCAN": {"columns": ["strain_percent", "stress_GPa", "energy_meV_per_atom", "volume_change_percent", "strain_along_x_percent", "strain_along_y_percent", "the_Cu–Cu_bond_that_stretches_most_ang"], "rows": ["0.0 | 0.02 | 0.0 | 0.0 | 0.0 | 0.0 | 2.672", "1.0 | 0.98 | 0.3 | 0.2 | -0.4 | -0.4 | 2.699", "2.5 | 2.25 | 1.8 | 0.5 | -1.0 | -1.0 | 2.739", "5.0 | 3.68 | 6.3 | 1.0 | -1.9 | -1.9 | 2.805", "7.5 | 4.6 | 12.1 | 1.3 | -2.9 | -2.9 | 2.872", "8.1 | 4.7 | 13.7 | 1.4 | -3.2 | -3.2 | 2.889", "8.8 | 4.71 | 15.3 | 1.5 | -3.4 | -3.4 | 2.906", "10.0 | 4.92 | 18.7 | 1.6 | -3.9 | -3.9 | 2.939", "12.5 | 5.71 | 25.9 | 2.0 | -4.8 | -4.8 | 3.006", "15.0 | 6.35 | 34.0 | 2.4 | -5.6 | -5.6 | 3.073", "16.2 | 6.3 | 38.2 | 2.6 | -6.1 | -6.1 | 3.106", "17.5 | 6.42 | 42.4 | 2.7 | -6.5 | -6.5 | 3.139", "20.0 | 7.34 | 51.2 | 3.2 | -7.3 | -7.3 | 3.206", "21.2 | 7.62 | 56.0 | 3.5 | -7.6 | -7.6 | 3.24", "21.9 | 7.6 | 58.4 | 3.5 | -7.8 | -7.8 | 3.256", "22.5 | 7.62 | 60.8 | 3.6 | -8.0 | -8.0 | 3.273", "25.0 | 8.47 | 70.8 | 4.1 | -8.7 | -8.7 | 3.34", "25.6 | 8.49 | 73.4 | 4.2 | -8.9 | -8.9 | 3.356", "26.2 | 8.66 | 76.1 | 4.3 | -9.1 | -9.1 | 3.373", "27.5 | 9.25 | 81.6 | 4.6 | -9.4 | -9.4 | 3.407", "30.0 | 10.1 | 93.3 | 5.2 | -10.0 | -10.0 | 3.473", "32.5 | 11.3 | 105.9 | 5.9 | -10.6 | -10.6 | 3.54", "35.0 | 13.6 | 120.5 | 6.9 | -11.0 | -11.0 | 3.607", "37.5 | 16.0 | 137.9 | 8.0 | -11.4 | -11.4 | 3.674", "40.0 | 18.4 | 158.0 | 9.2 | -11.7 | -11.7 | 3.741", "42.5 | 20.6 | 180.5 | 10.3 | -12.0 | -12.0 | 3.807", "45.0 | 23.0 | 205.5 | 11.7 | -12.2 | -12.2 | 3.874", "47.5 | 25.3 | 233.2 | 13.2 | -12.4 | -12.4 | 3.941", "50.0 | 27.4 | 263.2 | 14.7 | -12.5 | -12.5 | 4.008", "52.5 | 29.4 | 295.5 | 16.1 | -12.7 | -12.7 | 4.075", "55.0 | 31.1 | 329.7 | 17.7 | -12.9 | -12.9 | 4.141", "57.5 | 32.5 | 365.6 | 19.3 | -13.0 | -13.0 | 4.208", "60.0 | 33.7 | 402.9 | 20.8 | -13.1 | -13.1 | 4.275", "62.5 | 34.8 | 441.1 | 22.4 | -13.2 | -13.2 | 4.342", "65.0 | 35.5 | 480.4 | 24.0 | -13.3 | -13.3 | 4.408", "67.5 | 36.0 | 520.3 | 25.6 | -13.4 | -13.4 | 4.475", "70.0 | 36.2 | 560.5 | 27.3 | -13.5 | -13.5 | 4.542"]}, "tests_of_stability_r2SCAN": {"columns": ["strain_percent", "lowest_phonon", "stiffness_of_the_softest_long_wave_GPa"], "rows": ["8.1 | 1.42 THz at q = (0.5, 0, 0.5) | 17.9", "10.0 | 0.50 THz at q = (0.5, 0, 0.5) | 24.6", "12.5 | 1.42i THz at q = (0.5, 0, 0.5) | 26.7", "22.5 | 2.28 THz at q = (0.5, 0, 0.5) | 10.0", "26.2 | 2.97 THz at q = (0.5, 0.5, 0.5) | 15.9", "27.5 | 2.92 THz at q = (0.5, 0.5, 0.5) | 6.0", "30.0 | 2.66 THz at q = (0.5, 0.5, 0.5) | -20.1", "35.0 | 1.73 THz at q = (0.5, 0, 0.5) | -26.6", "62.5 | 7.50i THz at q = (0.5, 0, 0.5) | -29.2"]}, "path_PBEsol_strain_percent_and_stress_GPa": "0.0 0.0; 1.0 0.93; 2.5 2.1; 5.0 3.5; 7.5 4.44; 10.0 4.84; 12.5 5.54; 15.0 6.24; 16.2 6.35; 17.5 6.47; 20.0 7.51; 22.5 8.0; 25.0 8.77; 27.5 9.75; 30.0 10.9; 32.5 12.2; 35.0 14.4; 37.5 16.8; 40.0 19.1; 42.5 21.3; 45.0 23.6; 47.5 25.9; 50.0 27.9; 52.5 29.7; 55.0 31.3; 57.5 32.7; 60.0 33.9; 62.5 34.8; 65.0 35.5; 67.5 35.9; 70.0 36.1", "path_RPBE_strain_percent_and_stress_GPa": "0.0 0.01; 1.0 0.76; 2.5 1.84; 5.0 3.17; 7.5 3.96; 8.8 4.09; 10.0 4.29; 12.5 5.03; 15.0 5.68; 16.2 5.81; 17.5 5.98; 20.0 6.82; 21.2 7.03; 22.5 7.21; 25.0 8.15; 27.5 8.81; 30.0 9.77; 32.5 10.8; 35.0 12.7; 37.5 14.8; 40.0 16.8; 42.5 18.6; 45.0 20.5; 47.5 22.4; 50.0 24.1; 52.5 25.7; 55.0 27.0; 57.5 28.2; 60.0 29.1; 62.5 29.8; 65.0 30.3; 67.5 30.5; 70.0 30.6", "at_the_highest_stress_r2SCAN": {"space_group": "P4/mmm (123)", "stresses_xx_yy_zz_yz_xz_xy_GPa_tension_positive": [0.01, 0.01, 36.2, 0.0, 0.0, 0.0], "bonds_in_the_cell_with_their_lengths_unstrained_and_here_ang": ["1 Cu–Cu: 2.67 to 4.54", "1 Be–Be: 2.67 to 4.54", "8 Cu–Be: 2.31 to 2.80", "2 Cu–Cu: 2.67 to 2.31", "2 Be–Be: 2.67 to 2.31"], "structure": {"cell_ang": [[0.0, 0.0, 4.542], [2.312, 0.0, 0.0], [0.0, 2.312, 0.0]], "atoms_ang": ["Cu 0.000 0.000 0.000", "Be 1.156 1.156 2.271"]}}, "notes_on_the_results": {"doubts": ["In r²SCAN the structure changes abruptly, or the stress dips, just past 15.0% strain and 6.35 GPa, so its highest stress may be another form's."]}, "run_times": ["r²SCAN relaxation of the crystal, in VASP (2 atoms): 91 s on 16 vCPUs (AMD EPYC).", "r²SCAN relaxations along the path, in VASP, 2 runs (2 atoms): 241 to 1,215 s each on 16 vCPUs (AMD EPYC, Intel Xeon).", "r²SCAN phonons and stiffness of the unstrained crystal, in VASP (32 atoms): 627 s on 32 vCPUs (AMD EPYC).", "r²SCAN phonons and stiffness of the strained crystal, in VASP, 9 runs (32 atoms): 766 to 1,344 s each on 32 vCPUs (AMD EPYC, Intel Xeon).", "PBEsol relaxation of the crystal, in VASP (2 atoms): 21 s on 16 vCPUs (AMD EPYC).", "PBEsol relaxations along the path, in VASP (2 atoms): 447 s on 16 vCPUs (Intel Xeon).", "RPBE relaxation of the crystal, in VASP (2 atoms): 22 s on 16 vCPUs (AMD EPYC).", "RPBE relaxations along the path, in VASP (2 atoms): 452 s on 16 vCPUs (AMD EPYC)."]}